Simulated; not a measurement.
{"material": "Pbcn W₂C(010) on P6₃/mmc BaAgP(0001)", "family": "metals on semiconductors and insulators", "design": {"substrate": "BaAgP", "film": "W2C", "fit": 1}, "method": "One abrupt interface between two stoichiometric slabs in vacuum, at 0 K, with the film strained to the substrate. Indices are on the axes of each space group's standard setting. Each crystal was relaxed beforehand in r²SCAN+rVV10 in VASP. The learned potential PET-MAD ranked its faces and endings, and with D3 chose the arrangement, and but for magnetic metals and some other magnets set the film's thinning and inner displacements and each slab's far face, which DFT holds as they are. r²SCAN+rVV10 in our DFT code (PAW, 480 eV, dipole correction) relaxed up to 6 Å on each side of the interface, and the same atoms of each slab alone, for up to three pairs of endings. The values are those of the pair with the highest work of separation less the cost of its two cuts, which is the potential's less what the bare slabs gain in DFT. Band edges are those of the unstrained bulk crystals in HSE06, plus any spin–orbit shift from r²SCAN in VASP, lined up by the atoms' potentials in each slab's middle, and followed to the interface along any field there.", "check_against_measurements": {"summary": "The barriers were compared with published measurements on 249 pairs, whatever face was measured and with a pair's two barriers related by its measured gap, and were 0.45 eV off for electrons and 0.53 for holes (root mean square), with the largest misses on wide gaps. Their differences between two substrates under one metal beat predicting none, though for electrons only narrowly without the gaps of over 5 eV, but those between two metals on one substrate didn't: they were 0.44 eV off against 0.38, though 70% of those measured at 0.2 eV or more had the right sign. The works were compared with those of 62 pairs, mostly from liquid drops on ceramics or glass and then raised by 28% (the median by which the solid metals' calculated surface energies exceed their liquids' measured surface tensions), and were 0.76 J/m² too high on average, most of all on nitrides, SiC and diamond, and their differences were worse than predicting none (1.04 against 0.54 J/m²). The dipole is unchecked. Where two metals' barriers were calculated to differ by 0.65 eV or more, the measured difference was typically a third of that, so a ranking of metals is the calculation's, and may not hold in real contacts. The 25 electron barriers that were calculated at 0.6 eV or less, with 1.5 eV or more for holes, were 0.5 eV too low on average. About a fifth of the library was added after this comparison: most of its magnets, ordered alloys and semimetals, every crystal of over 24 atoms, and those with Pr, Nd or a noble gas. Eleven electron barriers with those metals, seven of them Cr's, were then 0.77 eV off, or 0.43 without Cr on BN, which was 2.2 eV too low. Three more were stopped unfinished.", "properties": {"electron barrier": {"bar": "missed, with an error in a change of substrate of 0.63 eV, against a bar of 0.40 and 1.31 for predicting no change", "least_change_taken_as_resolved": "0.65 eV"}, "hole barrier": {"bar": "missed, with an error in a change of substrate of 0.80 eV, against a bar of 0.40 and 1.71 for predicting no change", "least_change_taken_as_resolved": "0.8 eV"}}, "failed": {"a barrier's change between two metals on one substrate": "an error of 0.44 eV, against a bar of 0.40 and 0.38 for predicting no change", "work of separation": "an error in a change of 1.04 J/m², against a bar of 0.45 and 0.54 for predicting no change"}}, "known_limit": "Against measurements of liquid metals on crystals with a gap, this method's works of separation did worse than predicting no change. They are those of ideal, clean faces, and can be many times the measured ones, above all on diamond, SiC and nitrides.", "warnings": ["Nothing tests how far the two crystals would react in time, or whether this interface could be grown. Other faces, endings or oxygen contents can give very different values."], "caution": "Some of these results are doubtful; see the notes after them.", "substrate": {"formula": "BaAgP", "space_group": "P6_3/mmc", "lattice_lengths_A": [4.484, 4.484, 8.865], "face": "(0001)", "cells_in_the_ending": 2, "outer_planes_before_relaxing": "Ba, Ag₂P₂ at 2.2 Å", "on_the_relaxed_bare_face": "each element's outermost atom lies at a depth of 0.0 Å for Ba, 1.6 Å for Ag and 1.7 Å for P", "hse06_gap_eV": 0.73, "r2scan_rvv10_gap_without_spin_orbit_coupling_eV": 0.39, "spin_orbit_coupling_included": true, "bare_ionisation_energy_eV": 1.6, "bare_electron_affinity_eV": 0.86}, "film": {"formula": "W2C", "space_group": "Pbcn", "lattice_lengths_A": [4.705, 6.063, 5.194], "face": "(010)", "cells_in_the_ending": 1, "outer_planes_before_relaxing": "W₂C, W₂C at 1.6 Å", "on_the_relaxed_bare_face": "each element's outermost atom lies at a depth of 0.0 Å for C and 0.3 Å for W", "note": "The lattice lengths are the unstrained crystal's, and the bare levels the strained film's.", "bare_work_function_eV": 4.82}, "fit": "3 cells of W₂C(010) on 4 of BaAgP(0001), with [100] along [11-20], in 69.6 Å² and 132 atoms; the film is strained by −0.3% and −4.7% in the plane and +2.9% along its normal", "values": {"electron_barrier_eV": 0.95, "hole_barrier_eV": -0.21, "work_of_separation_J_per_m2": 0.97, "shortest_distance_across_A": 3.01, "interface_dipole_eV": 3.01}, "standard_errors": {"electron_barrier_eV": 0.21, "hole_barrier_eV": 0.21, "interface_dipole_eV": 0.21}, "definitions": {"electron_barrier_eV": "The substrate's conduction edge less the Fermi level.", "hole_barrier_eV": "The Fermi level less the substrate's valence edge.", "work_of_separation_J_per_m2": "The energy to part the interface into two relaxed slabs, with the film still strained.", "shortest_distance_across_A": "The shortest distance between an atom of the substrate and one of the film.", "interface_dipole_eV": "How far joining raises the film's levels against the substrate's, from where a common vacuum level puts them.", "standard_errors": "Rough allowances for tied endings, a field in a slab, charge in r²SCAN's bands or a semimetal's gap on the k-mesh. They aren't statistical, and leave out the method's own error."}, "search": ["the learned potential PET-MAD, with D3's dispersion, relaxed 32 placings of 2 pairs of endings, and has a work of separation of 1.01 J/m² for this one", "BaAgP(0001) is made neutral by a partly filled outer plane, and ends, before relaxing and in 2 cells of its face, in Ba, Ag₂P₂ at 2.2 Å", "W₂C ends, before relaxing and in one cell of its face, in W₂C, W₂C at 1.6 Å"], "other_endings": ["in the same DFT with W₂C ending in W₂C, W₂C at 1.5 Å, which ranks 0.16 J/m² behind: electron barrier 0.95 eV, hole barrier −0.21 eV, dipole +2.75 eV and work of separation 0.89 J/m², with a bare work function of 4.55 eV for W₂C and C–Ba nearest across (its joined cell's furthest atom, of W, moved 0.29 Å; less sure, for charge in r²SCAN's own bands, a negative barrier and states deep in a bare slab's gap)"], "bonding": "shortest distance across 3.01 Å (C–Ba, the film's atom first); contacts within 1.17 times their covalent radii and 0.7 Å of both atoms' shortest: C–Ba 4.3 per nm² at 3.01–3.36 Å, W–Ba 2.9 per nm² at 3.12–3.16 Å", "structure": {"cell_A": [[4.484, 0.0, 0.0], [0.0, 15.532, 0.0], [0.0, 0.0, 48.0]], "symbols": "Ba Ag P Ag P Ba Ba Ag P Ag P Ba Ba Ag P Ag P Ba Ba Ag P Ag P Ba Ba Ag P Ag P Ba Ba Ag P Ag P Ba Ba Ag P Ag P Ba Ba Ag P Ag P Ba Ba Ag P Ag P Ba Ba Ag P Ag P Ba C W W W W C C W W W W C C W W W W C C W W W W C C W W W W C C W W W W C C W W W W C C W W W W C C W W W W C C W W W W C C W W W W C C W W W W C", "substrate_atoms": 60, "positions_from_the_learned_potential_A": [[4.48, 0.08, 6.51], [2.24, 1.42, 8.41], [2.24, 6.47, 8.2], [4.48, 5.01, 8.15], [4.48, 2.54, 8.55], [4.48, 15.49, 10.57], [2.24, 3.93, 10.54], [2.24, 6.47, 12.77], [2.24, 1.29, 12.77], [4.48, 2.59, 12.77], [0.0, 5.18, 12.77], [0.0, 0.0, 14.99], [2.24, 3.88, 14.99], [2.24, 1.29, 17.21], [2.24, 6.47, 17.21], [0.0, 5.18, 17.21], [4.48, 2.59, 17.21], [0.0, 0.0, 19.42], [2.24, 3.88, 19.42], [2.24, 6.47, 21.64], [2.24, 1.29, 21.64], [4.48, 2.59, 21.64], [0.0, 5.18, 21.64], [4.46, 0.04, 24.07], [2.28, 3.8, 23.9], [2.27, 1.24, 26.43], [2.3, 6.44, 25.72], [0.09, 5.27, 25.93], [0.06, 2.65, 26.11], [2.51, 4.29, 28.09], [4.48, 7.85, 6.51], [2.24, 9.19, 8.41], [2.24, 14.24, 8.2], [4.48, 12.78, 8.15], [4.48, 10.31, 8.55], [4.48, 7.72, 10.57], [2.24, 11.69, 10.54], [2.24, 14.24, 12.77], [2.24, 9.06, 12.77], [0.0, 10.35, 12.77], [0.0, 12.94, 12.77], [4.48, 7.77, 14.99], [2.24, 11.65, 14.99], [2.24, 9.06, 17.21], [2.24, 14.24, 17.21], [0.0, 12.94, 17.21], [0.0, 10.35, 17.21], [4.48, 7.77, 19.42], [2.24, 11.65, 19.42], [2.24, 14.24, 21.64], [2.24, 9.06, 21.64], [0.0, 10.35, 21.64], [0.0, 12.94, 21.64], [0.02, 7.82, 23.84], [2.19, 11.67, 23.95], [2.25, 8.89, 26.15], [2.15, 14.21, 26.07], [4.36, 13.05, 26.24], [4.4, 10.34, 25.93], [1.95, 11.32, 28.12], [4.45, 13.0, 41.49], [3.48, 14.71, 41.2], [0.93, 0.94, 41.2], [3.36, 12.13, 39.78], [1.06, 13.87, 39.78], [2.21, 0.06, 39.78], [2.21, 13.0, 38.24], [1.07, 0.93, 38.22], [3.36, 14.73, 38.23], [1.12, 13.87, 36.67], [3.3, 12.14, 36.67], [4.45, 0.06, 36.65], [4.46, 13.0, 35.15], [3.31, 14.72, 35.13], [1.12, 0.93, 35.12], [3.37, 12.13, 33.58], [1.07, 13.87, 33.57], [2.21, 0.06, 33.57], [2.22, 13.02, 32.03], [1.06, 0.92, 32.04], [3.37, 14.73, 32.04], [0.99, 13.92, 30.59], [3.56, 12.17, 30.67], [4.46, 0.06, 30.32], [4.45, 7.83, 41.49], [3.48, 9.53, 41.2], [0.93, 11.29, 41.2], [3.36, 6.95, 39.78], [1.06, 8.69, 39.78], [2.21, 10.41, 39.78], [2.21, 7.83, 38.24], [1.07, 11.28, 38.22], [3.36, 9.55, 38.23], [1.12, 8.69, 36.67], [3.3, 6.96, 36.67], [4.45, 10.41, 36.65], [4.45, 7.82, 35.13], [3.31, 9.55, 35.11], [1.12, 11.27, 35.1], [3.35, 6.96, 33.55], [1.08, 8.69, 33.55], [2.23, 10.4, 33.54], [2.21, 7.82, 32.0], [1.11, 11.27, 31.98], [3.37, 9.56, 31.94], [0.94, 8.69, 30.59], [3.48, 6.96, 30.57], [0.0, 10.43, 30.22], [4.45, 2.65, 41.49], [3.48, 4.35, 41.2], [0.93, 6.12, 41.2], [3.36, 1.78, 39.78], [1.06, 3.52, 39.78], [2.21, 5.24, 39.78], [2.21, 2.65, 38.24], [1.07, 6.1, 38.22], [3.36, 4.37, 38.23], [1.12, 3.51, 36.67], [3.3, 1.78, 36.67], [4.45, 5.24, 36.65], [4.45, 2.65, 35.15], [3.3, 4.38, 35.11], [1.11, 6.1, 35.1], [3.35, 1.79, 33.57], [1.06, 3.52, 33.59], [2.19, 5.25, 33.54], [2.2, 2.63, 32.03], [1.05, 6.09, 31.95], [3.31, 4.38, 31.97], [0.86, 3.48, 30.67], [3.43, 1.72, 30.59], [4.42, 5.22, 30.2]], "relaxed_positions_A": [[4.48, 0.08, 6.51], [2.24, 1.42, 8.41], [2.24, 6.47, 8.2], [4.48, 5.01, 8.15], [4.48, 2.54, 8.55], [4.48, 15.49, 10.57], [2.24, 3.93, 10.54], [2.24, 6.47, 12.77], [2.24, 1.29, 12.77], [4.48, 2.59, 12.77], [0.0, 5.18, 12.77], [0.0, 0.0, 14.99], [2.24, 3.88, 14.99], [2.24, 1.29, 17.21], [2.24, 6.47, 17.21], [0.0, 5.18, 17.21], [4.48, 2.59, 17.21], [0.0, 0.0, 19.42], [2.24, 3.88, 19.42], [2.24, 6.47, 21.64], [2.24, 1.29, 21.64], [4.48, 2.59, 21.64], [0.0, 5.18, 21.64], [4.46, 0.03, 24.04], [2.26, 3.78, 23.88], [2.26, 1.24, 26.45], [2.29, 6.44, 25.74], [0.08, 5.28, 25.93], [0.03, 2.62, 26.13], [2.48, 4.34, 28.12], [4.48, 7.85, 6.51], [2.24, 9.19, 8.41], [2.24, 14.24, 8.2], [4.48, 12.78, 8.15], [4.48, 10.31, 8.55], [4.48, 7.72, 10.57], [2.24, 11.69, 10.54], [2.24, 14.24, 12.77], [2.24, 9.06, 12.77], [0.0, 10.35, 12.77], [0.0, 12.94, 12.77], [4.48, 7.77, 14.99], [2.24, 11.65, 14.99], [2.24, 9.06, 17.21], [2.24, 14.24, 17.21], [0.0, 12.94, 17.21], [0.0, 10.35, 17.21], [4.48, 7.77, 19.42], [2.24, 11.65, 19.42], [2.24, 14.24, 21.64], [2.24, 9.06, 21.64], [0.0, 10.35, 21.64], [0.0, 12.94, 21.64], [0.02, 7.82, 23.81], [2.21, 11.68, 23.93], [2.26, 8.9, 26.1], [2.15, 14.19, 26.12], [4.38, 13.07, 26.29], [4.44, 10.34, 25.95], [1.99, 11.26, 28.16], [4.45, 13.01, 41.54], [3.48, 14.71, 41.25], [0.93, 0.94, 41.25], [3.36, 12.13, 39.83], [1.06, 13.87, 39.83], [2.21, 0.06, 39.83], [2.21, 13.01, 38.28], [1.06, 0.93, 38.27], [3.35, 14.73, 38.27], [1.12, 13.87, 36.72], [3.3, 12.14, 36.72], [4.45, 0.06, 36.7], [4.46, 13.0, 35.18], [3.3, 14.71, 35.18], [1.11, 0.94, 35.18], [3.37, 12.12, 33.59], [1.07, 13.87, 33.6], [2.21, 0.06, 33.61], [2.22, 13.02, 32.04], [1.04, 0.93, 32.11], [3.39, 14.72, 32.11], [0.97, 13.9, 30.6], [3.57, 12.19, 30.68], [4.45, 0.06, 30.32], [4.45, 7.83, 41.54], [3.48, 9.53, 41.25], [0.93, 11.3, 41.25], [3.36, 6.96, 39.83], [1.06, 8.7, 39.83], [2.21, 10.42, 39.83], [2.21, 7.83, 38.28], [1.06, 11.28, 38.27], [3.35, 9.55, 38.27], [1.12, 8.69, 36.72], [3.3, 6.96, 36.72], [4.45, 10.42, 36.7], [4.45, 7.83, 35.17], [3.31, 9.54, 35.17], [1.12, 11.29, 35.17], [3.35, 6.96, 33.56], [1.06, 8.7, 33.56], [2.22, 10.4, 33.59], [2.21, 7.83, 32.01], [1.08, 11.3, 32.07], [3.39, 9.54, 32.03], [0.91, 8.68, 30.6], [3.5, 6.98, 30.6], [-0.0, 10.44, 30.26], [4.45, 2.65, 41.54], [3.48, 4.36, 41.25], [0.93, 6.12, 41.25], [3.36, 1.78, 39.83], [1.06, 3.52, 39.83], [2.21, 5.24, 39.83], [2.21, 2.65, 38.28], [1.06, 6.11, 38.27], [3.35, 4.37, 38.27], [1.12, 3.51, 36.72], [3.3, 1.79, 36.72], [4.45, 5.24, 36.7], [4.45, 2.66, 35.19], [3.3, 4.37, 35.17], [1.11, 6.12, 35.17], [3.35, 1.78, 33.6], [1.05, 3.53, 33.6], [2.2, 5.25, 33.58], [2.2, 2.64, 32.05], [1.03, 6.11, 32.03], [3.34, 4.36, 32.06], [0.85, 3.47, 30.68], [3.45, 1.75, 30.62], [4.42, 5.22, 30.24]], "largest_force_eV_per_A": 0.044}, "notes_on_the_results": {"warnings": ["Alone, the slab of BaAgP has states deep in its gap, as a face that isn't fully reconstructed does. Its bare levels, the dipole and the work may therefore be far from a real surface's, and so may the line-up where the crystals hardly bond.", "The Fermi level has reached r²SCAN's own valence band, whose carriers hold it back, so the barriers are less sure. The edges are read just behind the relaxed atoms.", "A negative barrier's size isn't reliable, since the edges were corrected after the charge had settled, and the k-mesh misses the band's extremum. It means that there is little or no barrier, and that the other is about the gap."]}, "run_times": ["structure search with the learned potential PET-MAD and D3 (132 atoms): 134 s on 16 vCPUs (AMD EPYC).", "r²SCAN+rVV10 potentials and edges of a bulk crystal in our DFT code (6 atoms): 8 s on 16 vCPUs (AMD EPYC).", "HSE06 band edges of a bulk crystal in our DFT code (6 atoms): 8 s on 16 vCPUs (AMD EPYC).", "r²SCAN+rVV10 relaxation of a slab in our DFT code, 4 runs (72 to 132 atoms): 71 to 1,544 s each on 16 vCPUs (AMD EPYC, Intel Xeon).", "r²SCAN+rVV10 single point of a slab in our DFT code, 3 runs (60 to 132 atoms): 423 to 3,118 s each on 16 vCPUs (Intel Xeon).", "r²SCAN+rVV10 relaxation of a slab in our DFT code (60 atoms): 310 s on 16 vCPUs (AMD EPYC).", "r²SCAN+rVV10 single point of a slab in our DFT code, 2 runs (72 atoms): 72 to 95 s each on 16 vCPUs (Intel Xeon)."]}